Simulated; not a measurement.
{"property": "structure and energy of a dislocation's core", "host": "GaAs", "host_structure": "zinc-blende", "dislocation": "Frank partial of interstitial type", "burgers_vector": "1/3⟨111⟩, 3.27 Å long", "line": "⟨110⟩", "fault_plane": "{111}", "form": "5/7 ring, with every atom fourfold (rings as seen along the line)", "series": "The Frank partial of interstitial type by host and by form, and the dislocations of GaAs.", "cell": "A periodic cell of 312 atoms, 8.0 Å long along the line, has two straight dislocations of opposite sign, joined by a ribbon of extrinsic stacking fault. Each lies 20 Å from the nearest other, and the cell was strained to cancel its mean stress, except along the line. The two cores are chemically unlike, and can carry opposite charges, which shifts each one's electrostatic potential.", "method": "Plane-wave PAW DFT, at 0 K, with no vibrations or spin–orbit coupling. Every run has a cutoff of 330 eV (the middle of its fade, and below the program's default for many elements), with the DFT code's larger frozen core for As, and Gaussian smearing of 0.01 eV. r²SCAN relaxed the structures, at its own lattice. The values in HSE06 and a dielectric-dependent r²SCAN hybrid (8.6% exact exchange, which is 1/ε∞ in r²SCAN) are single points on those. Each supercell's energy follows the DFT code's search for lower electronic states, magnetic ones included. Forces are under 0.005 eV/Å on a 1×1×2 k-mesh that is shifted by a quarter step. The final energies and bands are on Γ-centred meshes, of 1×1×6 in r²SCAN, and 1×1×4 in HSE06 and the dielectric-dependent r²SCAN hybrid.", "search": "Classical potentials, fitted to other crystals of this sort or to this one, relaxed 7854 starts from elasticity, some after heating. DFT relaxed 3 of their low or well-known forms. The learned potential PET-MAD then relaxed 160 random leaps from the lowest, and DFT relaxed 1 of its other forms. Only neutral, stoichiometric cells of this period were tried.", "definition": "Energies are for each Å of one dislocation, as the mean of the two. The excess is over the same atoms in the perfect crystal, and depends on this cell. The core's energy is that less the array's anisotropic elastic energy and the fault's, such that a lone dipole of width d along x has 2 E_core + 2 K ln(d/b) + γd. So it depends on the choice of b as the core's radius. The excess volume is the cell's over the crystal's for the same atoms, at the crystal's length along the line.", "known_errors": "This kind of calculation missed its check against measurements. Only 4 of 11 HSE06 level depths were within a factor of 1.5 (median error 61%), and those of partials in CdTe, ZnSe and GaN, which charge each other in these cells, were 680–850% too deep. r²SCAN matched 9 of 11 imaged forms, no better than guessing, missing AlN's edge and GaN's mixed core. Two spacings in CdTe were 1% and 11% too wide. Energies and bond lengths are unchecked. For the lowest forms of 12 partials and Lomer dislocations, a cell with 1.8 times the atoms changed the core's energy by 0.005 eV/Å (2%) on average, and the array's HSE06 gap by 0.05 eV (5%). Split and metallic cores can change several times as much. In 19 random cases, twice as many leaps from another seed found a lower form twice, by up to 0.015 eV/Å (4%), and once missed the first search's, by 0.07 eV/Å (12%). In 58 tests of r²SCAN, PBEsol and RPBE on small cells, these settings gave forces within 0.5% of those at 600 eV with the default cores.", "doubts": ["Some of these results are doubtful; see the notes after them."], "excess_energy_eV_per_ang": {"r²SCAN": 1.063, "HSE06": 1.077, "dielectric-dependent r²SCAN hybrid": 1.108}, "agreement": "They span 0.045 eV/Å, or 4% of their mean size.", "in_r²SCAN": {"core_energy_eV_per_ang": 0.826, "elastic_energy_eV_per_ang": 0.205, "prefactor_K_eV_per_ang": 0.342, "fault_energy_mJ_per_m2": 50, "excess_volume_ang3_per_ang": 1.7, "crystal": {"lattice_ang": {"a": 5.669}, "stiffness_GPa": {"C11": 117, "C12": 50, "C44": 60}}}, "Kohn_Sham_levels": {"about": "In eV above the perfect crystal's valence edge, as the potential at the atoms farthest from the cores places it, and at the mesh's k-points. They include the shifts from the array's strain and its fault. Where has_gap is false, bands overlap or are partly filled. bands has up to four filled and four empty ones that reach into the gap (in a magnetic cell each is one spin's), each as its lowest and highest level, its filling, and at its end nearest mid-gap its shares within 2.3 bonds of the Ga core and the As core (where an even spread gives 0.11).", "r²SCAN": {"crystal's_gap": 0.96, "highest_filled_level": 0.54, "lowest_empty_level": 0.58, "has_gap": false}, "HSE06": {"crystal's_gap": 1.36, "highest_filled_level": 0.67, "lowest_empty_level": 0.67, "has_gap": false, "sum_of_the_moments'_sizes_muB": 1.32, "bands": [[0.02, 0.43, 1.0, 0.83, 0.0], [0.09, 0.52, 1.0, 0.83, 0.0], [0.23, 0.59, 1.0, 0.0, 0.87], [0.51, 1.06, 0.27, 0.02, 0.76], [0.54, 0.88, 0.73, 0.0, 0.86], [0.88, 1.45, 0.0, 0.0, 0.86], [1.0, 1.36, 0.0, 0.0, 0.8], [1.05, 1.55, 0.0, 0.21, 0.15]]}, "dielectric-dependent r²SCAN hybrid": {"crystal's_gap": 1.37, "highest_filled_level": 0.57, "lowest_empty_level": 0.73, "has_gap": false, "sum_of_the_moments'_sizes_muB": 1.35}}, "structure_in_r²SCAN": {"about": "z is along the line, and y normal to {111}. The atoms nearest to a core are given as element, x, y and z in Å from its middle, and Löwdin charge in e (less the cell's mean). Atoms count as bonded within 1.2 times the crystal's bond, and like ones that share no unlike neighbour within 1.22 times their covalent radii's sum and 1.4 bonds (1.5 if both lack a neighbour). A core is named after the element of most of its oddly bonded atoms.", "cell_ang": [[20.86, -21.21, 0.04], [21.09, 21.21, -0.08], [0.0, 0.0, 8.02]], "Ga core": {"period_ang": 4.01, "in_8.02_ang_of_line": {"rings_of_3_4_5_or_7_atoms": {"5": 4, "7": 6}, "atoms_without_their_four_usual_neighbours": {"Ga bonded to 2 As and 2 Ga": 4}}, "shortest_and_longest_bonds_ang": {"Ga–As": [2.38, 2.68], "Ga–Ga": [2.52, 2.58]}, "least_and_greatest_bond_angle_deg": [82, 138], "least_and_greatest_Voronoi_volume_percent_over_the_crystal's": [-10.3, 10.9], "electron's_potential_energy_around_it_over_the_far_atoms'_eV": 0.09, "atoms": ["Ga 0.61 -0.62 3.48 0.02", "Ga 0.61 -0.62 7.49 0.02", "Ga 1.21 0.84 1.52 -0.01", "Ga 1.21 0.84 5.53 -0.01", "As -1.43 -1.56 2.42 -0.08", "As -1.43 -1.56 6.43 -0.08", "Ga -2.52 -0.48 0.36 0.09", "Ga -2.52 -0.48 4.37 0.09", "As -2.37 2.18 4.10 -0.09", "As -2.37 2.18 0.09 -0.09", "As 2.30 -2.39 7.86 -0.10", "As 2.30 -2.39 3.85 -0.10", "As 1.03 3.21 5.93 -0.06", "As 1.03 3.21 1.92 -0.06", "As 3.59 0.53 5.81 -0.07", "As 3.59 0.53 1.80 -0.07", "Ga -0.27 3.69 3.95 0.09", "Ga -0.27 3.69 7.96 0.09", "Ga 3.56 -1.85 1.84 0.07", "Ga 3.56 -1.85 5.85 0.07", "Ga -1.40 -4.10 6.26 0.09", "Ga -1.40 -4.10 2.25 0.09"]}, "As core": {"period_ang": 4.01, "in_8.02_ang_of_line": {"rings_of_3_4_5_or_7_atoms": {"5": 4, "7": 6}, "atoms_without_their_four_usual_neighbours": {"As bonded to 2 As and 2 Ga": 4}}, "shortest_and_longest_bonds_ang": {"Ga–As": [2.36, 2.61], "As–As": [2.4, 2.71]}, "least_and_greatest_bond_angle_deg": [83, 136], "least_and_greatest_Voronoi_volume_percent_over_the_crystal's": [-11.0, 10.3], "electron's_potential_energy_around_it_over_the_far_atoms'_eV": -0.02, "atoms": ["As -0.69 0.49 7.55 0.02", "As -0.69 0.49 3.54 0.02", "As -1.30 -0.96 1.73 0.02", "As -1.30 -0.96 5.74 0.02", "Ga 1.44 1.17 2.32 0.05", "Ga 1.44 1.18 6.32 0.05", "As 2.56 0.12 0.27 -0.07", "As 2.56 0.12 4.28 -0.07", "Ga -2.54 2.14 7.74 0.04", "Ga -2.54 2.14 3.73 0.04", "Ga 2.41 -2.48 0.10 0.09", "Ga 2.41 -2.48 4.11 0.09", "Ga -1.09 -3.39 6.05 0.05", "Ga -1.09 -3.39 2.04 0.05", "Ga -3.70 -0.71 1.80 0.04", "Ga -3.70 -0.71 5.81 0.04", "As 0.21 -3.87 0.04 -0.08", "As 0.21 -3.87 4.04 -0.08", "As 1.33 3.74 2.08 -0.08", "As 1.33 3.74 6.08 -0.08", "As -3.78 1.65 1.74 -0.07", "As -3.78 1.65 5.75 -0.07"]}}, "notes_on_the_results": {"doubts": ["In r²SCAN this cell has little or no gap, so its energy and structure may depend on the few k-points along the line, and a hybrid's gap or moments there can be false.", "The DFT code warned of uneven_filling in the dielectric-dependent r²SCAN hybrid."]}, "run_times": ["r²SCAN relaxations of a clean dipole's atoms and cell, in the DFT code, 3 runs (312 atoms): 81 to 95 s each on one H200.", "r²SCAN single point of a clean dipole, with a search for lower electronic states, in the DFT code (312 atoms): 110 s on one H200.", "HSE06 single point of a clean dipole, with a search for lower electronic states, in the DFT code (312 atoms): 196 s on one H200.", "dielectric-dependent r²SCAN hybrid single point of a clean dipole, with a search for lower electronic states, in the DFT code (312 atoms): 190 s on one H200.", "r²SCAN relaxations of the stacking fault alone, in the DFT code (14 atoms): 69 s on 8 vCPUs (AMD EPYC).", "a search for other forms of the cores, with the learned potential PET-MAD (312 atoms): 431 s on 16 vCPUs (Intel Xeon).", "r²SCAN single point of the perfect supercell, with a search for lower electronic states, in the DFT code (288 atoms): 23 s on one H200.", "HSE06 single point of the perfect supercell, with a search for lower electronic states, in the DFT code (288 atoms): 30 s on one H200.", "dielectric-dependent r²SCAN hybrid single point of the perfect supercell, with a search for lower electronic states, in the DFT code (288 atoms): 36 s on one H200.", "r²SCAN relaxations of a clean dipole's atoms and cell, in the DFT code (312 atoms): 111 s on one H100."]}